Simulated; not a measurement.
{"subject": "Segregation of Cl to the Σ5 (210)[001] symmetric tilt boundary of Ir (fcc)", "series": ["Guests at the Σ5 (210)[001] symmetric tilt boundary of Ir (fcc), in which the guest changes", "Cl at the grain boundaries of Ir (fcc), in which the boundary changes", "Cl at the Σ5 (210)[001] symmetric tilt boundary of fcc metals, in which the host changes"], "method": "Plane-wave PAW r²SCAN, at a cutoff of 570 eV, with no spin–orbit coupling, zero-point energy or entropy. The periodic cell has 150 sites and one guest for every 0.83 nm² of the boundary, 8.6 Å from its images. Its size is fixed, and its second boundary, whose atoms are held, is 13.3 Å away. The learned potential PET-MAD proposed forms at the boundary from 62 starts. r²SCAN relaxed 7 of those forms, mostly the likeliest to be lowest. The perfect crystal, in a cell of 108 sites, was searched likewise. The starts had the guest both on sites and in holes, and an atom that it replaces goes to the perfect crystal. The boundary has more symmetry than the whole cell, so some of the forms that were relaxed may be near copies. Only the lowest of any that match is listed. A guest beside a vacancy wasn't tried, and a large one may lie lower there. Relaxations ran to 0.015 eV/Å, looser than the program's default, on 5 k-points with a Gaussian smearing of 0.25 eV. Each energy is a single point on 25 k-points, at a smearing of 0.15 eV, with a search for lower electronic states, extrapolated to no smearing. In those the program solves a few k-points and interpolates to the rest, which isn't its default, and the search's trials take a coarser mesh. The other cells' meshes are about as dense. The other methods are such single points on r²SCAN's lowest structures, scaled to their own volume of Ir: PBEsol (390 eV, lengths × 0.9959) and RPBE (390 eV, lengths × 1.011). Neighbours are an element's atoms up to 1.25 times as far as its nearest. A segregation energy is a form's energy less that of the guest's lowest form in the perfect crystal, so a negative one means that the boundary binds it. Whether the guest would dissolve or precipitate isn't tested.", "known_errors": "In our tests on 14 cases in metals, twice the area moved the lowest segregation energy by 0.04 eV on average (6% of the mean size, and at most 0.20 eV), and the change in the work of separation by 0.05 eV on average (5% of the mean size, and at most 0.39 eV). Harder searches on other potentials found a form over 0.05 eV lower, in the bulk or at the boundary, in none of 40 random cases, and on the faces in 1 of 40.", "lab_check": "This sort missed its lab check, of segregation energies in metals. Differences between guests' enthalpies in one metal were off by 0.43 eV, or 139% of their measured size. The median of three of our higher-energy boundaries stood for a polycrystal. Ours is the lowest site's energy at 0 K, while a measurement is made hot, and averages over many sites.", "clean_boundary": {"method": "r²SCAN", "crystal": "fcc", "sigma": 5, "disorientation_deg": 36.87, "energy_J_m2": 1.634, "excess_volume_A": 0.4, "work_of_separation_J_m2": 5.07, "roomiest_hole_radius_A": 2.25, "roomiest_hole_radius_in_the_bulk_A": 1.92, "repeat_in_coincidence_cells": 1, "found_by": "A search of 5,099 trials on interatomic potentials, ranked by the learned PET-MAD, varied the grains' slide, the boundary's number of atoms and its repeat, at the crystal's composition. r²SCAN relaxed the lowest candidates, and this is the lowest of those that ended soundly, or the simplest that ties with it."}, "in_the_perfect_crystal": [{"form": "in place of Ir", "r²SCAN": {"site_without_the_guest": {"neighbours": "12 Ir at a mean 2.72 Å", "Voronoi_volume_A3": 14.2}, "guest_off_that_site_A": 0.6, "guest_to_neighbours_A": {"Ir": [2.34, 2.34, 2.34, 2.84, 2.84, 2.84, 2.84, 2.84, 2.84]}, "guest_Voronoi_volume_A3": 14.7, "largest_move_of_the_host_A": 0.09, "guest_Bader_charge_e": -0.31}}], "at_the_boundary": [{"form": "in place of Ir, on the plane (the roomiest site)", "r²SCAN": {"site_without_the_guest": {"neighbours": "12 Ir at a mean 2.85 Å", "Voronoi_volume_A3": 16.9}, "guest_off_that_site_A": 0.86, "guest_to_neighbours_A": {"Ir": [2.41, 2.42, 2.42, 2.42]}, "guest_Voronoi_volume_A3": 17.8, "largest_move_of_the_host_A": 0.13, "guest_Bader_charge_e": -0.35, "segregation_energy_eV": -2.0}}, {"form": "in place of Ir, 1.1 Å from the plane", "r²SCAN": {"site_without_the_guest": {"neighbours": "11 Ir at a mean 2.74 Å", "Voronoi_volume_A3": 15.5}, "guest_off_that_site_A": 0.79, "guest_to_neighbours_A": {"Ir": [2.34, 2.49, 2.49, 2.85, 2.85]}, "guest_Voronoi_volume_A3": 17.2, "largest_move_of_the_host_A": 0.22, "guest_Bader_charge_e": -0.36, "segregation_energy_eV": -1.9}}, {"form": "in place of Ir, 0.9 Å from the plane", "r²SCAN": {"site_without_the_guest": {"neighbours": "10 Ir at a mean 2.69 Å", "Voronoi_volume_A3": 15.0}, "guest_off_that_site_A": 0.86, "guest_to_neighbours_A": {"Ir": [2.23, 2.33, 2.48, 2.48]}, "guest_Voronoi_volume_A3": 16.5, "largest_move_of_the_host_A": 0.38, "guest_Bader_charge_e": -0.35, "segregation_energy_eV": -1.86}}, {"form": "interstitial, on the plane", "r²SCAN": {"nearest_site_of_the_clean_cell_A": 1.64, "guest_to_neighbours_A": {"Ir": [2.22, 2.27, 2.28, 2.35, 2.36]}, "guest_Voronoi_volume_A3": 13.8, "largest_move_of_the_host_A": 0.6, "guest_Bader_charge_e": -0.41, "segregation_energy_eV": -0.94}}, {"form": "in place of Ir, 3.6 Å from the plane (the tightest site)", "r²SCAN": {"site_without_the_guest": {"neighbours": "12 Ir at a mean 2.72 Å", "Voronoi_volume_A3": 14.2}, "guest_off_that_site_A": 0.59, "guest_to_neighbours_A": {"Ir": [2.32, 2.33, 2.33, 2.8, 2.82, 2.85, 2.86]}, "guest_Voronoi_volume_A3": 14.7, "largest_move_of_the_host_A": 0.14, "guest_Bader_charge_e": -0.33, "segregation_energy_eV": -0.35}}], "lowest_form": {"segregation_energy_eV": {"r²SCAN": -2.0, "PBEsol": -1.78, "RPBE": -1.85}, "agreement": "The methods agree on the sign. In r²SCAN, PBEsol and RPBE the boundary binds the guest. They span 0.22 eV, or 11% of the largest."}, "cohesion": {"method": "The cell is parted at the weakest cut that was found for the clean boundary (others may be as weak) by 13 Å of vacuum, with a dipole correction, and relaxed. The change in the work of separation is the guest's energy on the faces less that in its lowest form at the boundary (Rice and Wang's measure), so a positive one strengthens it and a negative one embrittles it. This is ideal brittle parting, with no plasticity, and it matters only as far as the guest gathers there. r²SCAN relaxed 3 of the potential's forms on the faces. Some places that would also draw an added Ir atom out of the perfect crystal aren't counted for an added guest.", "lab_check": "This sort passed its lab check, of the sign of a guest's effect on cohesion in metals. Most of those measurements are loose, and the size of the change is unchecked.", "doubts": ["Some of these results are doubtful; see the notes after them."], "with_the_guest_in_its_lowest_form_on_or_just_under_either_face": {"form": "1.4 Å beyond the outermost plane of a face, with one Ir site left empty 3.9 Å away", "r²SCAN": {"site_without_the_guest": {"neighbours": "6 Ir at a mean 2.63 Å"}, "guest_off_that_site_A": 3.92, "guest_to_neighbours_A": {"Ir": [2.49, 2.49, 2.5]}, "largest_move_of_the_host_A": 0.06, "guest_Bader_charge_e": -0.4, "change_in_work_function_eV": 0.01, "segregation_energy_eV": -7.25}, "change_in_work_of_separation_eV_per_guest": {"r²SCAN": -5.25, "PBEsol": -5.19, "RPBE": -4.98}, "at_this_coverage": {"r²SCAN": {"J_m2": -1.02, "percent_of_the_clean_work": -20.1}}, "agreement": "The methods agree on the sign. In r²SCAN, PBEsol and RPBE it lowers the work of separation of the boundary. They span 0.27 eV, or 5% of the largest."}, "with_the_guest_left_where_that_cut_finds_it": "the same form", "notes_on_the_results": {"doubts": ["So its faces are metastable, and the value of a guest that disturbs them is unsure by up to about 0.5 eV."]}}, "structure": {"about": "The lowest form at the boundary, relaxed in r²SCAN, in Å, from the guest outwards. The boundary is normal to z.", "cell": [[9.612, 4.299, 0.0], [0.0, 8.598, 0.0], [0.0, 0.0, 26.601]], "atoms": "Cl 0.00 0.00 0.00; Ir 0.61 -1.98 -1.24; Ir -1.46 -0.08 -1.93; Ir -1.46 -0.10 1.93; Ir 0.61 -1.99 1.24; Ir -1.43 2.47 1.20; Ir -1.43 2.48 -1.20; Ir 2.51 -0.14 -1.97; Ir 2.51 -0.15 1.97; Ir 0.54 1.60 2.80; Ir 0.54 1.61 -2.79; Ir -3.35 0.68 0.00; Ir 2.49 2.38 1.20; Ir 2.48 2.40 -1.19; Ir 0.55 -0.95 -3.67; Ir 0.54 -0.97 3.67; Ir -1.37 -3.61 0.00; Ir -3.31 -1.88 -1.20; Ir -3.31 -1.90 1.20; Ir -1.39 -2.72 -2.79; Ir -1.39 -2.73 2.79; Ir 4.34 0.64 0.01; Ir 0.55 4.11 1.88; Ir 0.55 4.12 -1.87; Ir -3.32 1.59 2.80; Ir -3.32 1.60 -2.80; Ir 2.48 -2.72 -2.82; Ir 2.48 -2.73 2.82; Ir -1.38 0.74 -4.51; Ir -1.38 0.73 4.51; Ir 4.38 -1.88 -1.21; Ir 4.38 -1.90 1.21; Ir -3.30 -0.97 -3.69; Ir -3.30 -0.98 3.69; Ir -1.38 3.32 3.70; Ir -1.38 3.34 -3.70; Ir 2.46 0.75 -4.51; Ir 2.46 0.73 4.51; Ir 4.39 1.58 2.80; Ir 4.39 1.59 -2.80; Ir 2.46 3.31 3.69; Ir 2.47 4.96 0.00; Ir 2.46 3.33 -3.68; Ir 0.54 -3.56 -4.49; Ir 0.54 -3.58 4.50; Ir 4.40 -0.98 -3.70; Ir 4.40 -0.99 3.70; Ir -1.37 -1.84 -5.36; Ir -3.32 -4.41 -1.89; Ir -1.37 -1.85 5.37; Ir -3.32 -4.42 1.90; Ir 0.54 2.46 5.39; Ir 0.54 2.47 -5.39; Ir 2.47 -1.84 -5.37; Ir 2.47 -1.85 5.37; Ir 0.54 -0.12 -6.27; Ir 0.54 -0.13 6.27; Ir 4.39 4.16 1.89; Ir 4.39 4.17 -1.88; Ir -3.30 -3.56 -4.50; Ir -3.30 -3.57 4.51; Ir -3.30 2.45 5.37; Ir -3.30 2.47 -5.37; Ir -3.30 -0.12 -6.27; Ir -3.30 -0.14 6.27; Ir 4.39 2.45 5.37; Ir 4.39 2.46 -5.37; Ir -1.38 1.57 7.06; Ir -1.38 1.59 -7.06; Ir 0.54 -2.71 -7.05; Ir 0.54 -2.73 7.05; Ir 2.46 1.57 7.06; Ir 2.46 1.59 -7.06; Ir 4.39 -0.11 -6.27; Ir 4.39 -0.13 6.27; Ir -1.38 -4.42 -6.27; Ir -1.38 -4.43 6.28; Ir 2.47 4.16 6.27; Ir 2.47 4.18 -6.27; Ir 4.39 5.01 4.51; Ir 4.39 5.03 -4.51; Ir -1.38 -0.99 -7.95; Ir -1.38 -1.01 7.95; Ir -3.30 -2.71 -7.05; Ir -3.30 -2.73 7.05; Ir 2.46 -0.99 -7.95; Ir 2.46 -1.01 7.95; Ir 0.54 3.29 7.95; Ir 0.54 3.31 -7.95; Ir 0.54 0.73 -8.83; Ir 0.54 0.71 8.83; Ir -3.30 0.73 -8.82; Ir -3.30 0.71 8.83; Ir -1.38 -3.57 -8.82; Ir -1.38 -3.59 8.83; Ir 4.39 3.29 7.96; Ir 4.39 3.31 -7.95; Ir 0.54 -1.87 -9.63; Ir 0.54 -1.89 9.63; Ir 4.39 0.73 -8.82; Ir 4.39 0.71 8.83; Ir -1.38 2.41 9.64; Ir -1.38 2.44 -9.63; Ir -3.31 -5.29 -7.95; Ir -3.30 -5.31 7.96; Ir 4.39 5.87 7.05; Ir 4.39 5.89 -7.05; Ir 2.46 2.41 9.64; Ir 2.46 2.44 -9.63; Ir -3.30 -1.86 -9.63; Ir -3.30 -1.89 9.63; Ir 2.46 5.01 8.83; Ir 2.46 5.03 -8.82; Ir -1.38 -0.12 -10.52; Ir -1.38 -0.15 10.53; Ir 4.39 -1.86 -9.63; Ir 4.39 -1.89 9.63; Ir 2.46 -0.12 -10.53; Ir 2.46 -0.14 10.53; Ir 0.54 4.15 10.53; Ir 0.54 4.18 -10.52; Ir 0.54 1.60 -11.43; Ir 0.54 1.58 11.43; Ir -1.38 -2.70 -11.43; Ir -1.38 -2.72 11.43; Ir -3.30 -4.42 -10.53; Ir -3.30 -4.44 10.53; Ir 2.46 -2.70 -11.43; Ir -3.30 1.60 -11.43; Ir -3.30 1.58 11.43; Ir 2.46 -2.72 11.43; Ir 4.39 4.15 10.53; Ir 0.54 -0.94 -12.09; Ir 4.39 4.18 -10.53; Ir 0.54 -0.97 12.10; Ir 4.39 1.60 -11.43; Ir 4.39 1.58 11.43; Ir -3.30 -0.94 -12.09; Ir -3.30 -0.97 12.10; Ir -1.38 3.33 12.10; Ir -1.38 3.36 -12.09; Ir 2.46 3.33 12.10; Ir 2.46 3.36 -12.09; Ir 4.39 -0.94 -12.09; Ir 4.39 -0.97 12.10; Ir -1.38 0.79 -13.29; Ir 2.46 0.79 -13.29; Ir 0.54 -3.51 -13.29; Ir -3.30 -3.51 -13.29; Ir 4.39 5.09 -13.29"}, "run_times": ["relaxations with the learned potential PET-MAD, which propose the guest's sites, 3 runs (108 to 150 atoms): 163 to 430 s each on 16 vCPUs (AMD EPYC).", "r²SCAN relaxation, 3 runs (108 to 109 atoms): 135 to 346 s each on 8 vCPUs (AMD EPYC).", "r²SCAN single point, with a search for lower electronic states, in the DFT code, 2 runs (108 to 150 atoms): 302 to 1,207 s each on 16 vCPUs (AMD EPYC).", "r²SCAN single point, with a search for lower electronic states, in the DFT code, 6 runs (108 to 150 atoms): 48 to 132 s each on one H100.", "PBEsol stresses of the perfect crystal, for its lattice, in the DFT code (1 atoms): 5 s on 16 vCPUs (AMD EPYC).", "PBEsol single point, with a search for lower electronic states, in the DFT code, 3 runs (108 to 150 atoms): 19 to 43 s each on one H200.", "RPBE stresses of the perfect crystal, for its lattice, in the DFT code (1 atoms): 5 s on 16 vCPUs (AMD EPYC).", "RPBE single point, with a search for lower electronic states, in the DFT code, 4 runs (108 to 150 atoms): 19 to 44 s each on one H100.", "RPBE single point, with a search for lower electronic states, in the DFT code, 2 runs (108 to 150 atoms): 21 to 27 s each on one H200.", "r²SCAN relaxation, 11 runs (150 to 151 atoms): 13 to 38 s each on one H200.", "r²SCAN relaxation, 3 runs (150 atoms): 15 to 19 s each on one H100.", "r²SCAN single point, with a search for lower electronic states, in the DFT code, 5 runs (150 to 151 atoms): 64 to 114 s each on one H200.", "PBEsol single point, with a search for lower electronic states, in the DFT code, 3 runs (150 atoms): 27 to 37 s each on one H100.", "r²SCAN relaxation (150 atoms): 446 s on 16 vCPUs (Intel Xeon)."]}